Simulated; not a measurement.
{"property": "ideal shear strength", "host": "PdSi", "host_structure": "MnP-type", "load": "shear on (0 0 1) along [0 1 0]", "series": ["Ideal strengths of MnP-type PdSi", "The ideal strength of MnP-type crystals in shear on (0 0 1) along [0 1 0]"], "definition": "The crystal's (0 0 1) planes, whose normal is z, are sheared evenly towards [0 1 0], which is x, with its atoms and the other five stresses relaxed. The ideal strength is the first peak of the true stress against the engineering strain, along a path that keeps the cell's periodicity and the symmetry that the load leaves. It is an upper bound for a crystal with no defects, and real ones usually fail far below it.", "method": "r²SCAN, PBEsol and RPBE each relaxed the crystal and followed its own path, in VASP 6.6.1 (a patched build), in a cell of 8 atoms with 768 k-points and Methfessel–Paxton smearing of 0.2 eV. All values are from plane waves to 600 eV and the PAW datasets Pd_sv_GW and Si. Stresses were corrected for the basis's Pulay stress. An optimiser of ours relaxed whatever the load's symmetry leaves free, until what was left should change the stress by about 1% or 0.02 GPa, though a point, even the peak, can be some 6% high where the crystal is about to give way. The highest point was then nudged, within that symmetry, and relaxed again more tightly. A fall of under 2% or 0.12 GPa isn't counted as a peak. The peak is the highest calculated point, so its strain can be off by half a step, and its stress can be about 2% low. The runs had no spin, and at the highest stress a start from parallel moments found no lower state. r²SCAN's path was tested near its highest stress, and further back if it was unstable there. The test took the phonons by finite displacements (Phonopy), at the 2 wavevectors of a supercell of 16 atoms with 192 k-points, and long waves in every direction from the elastic constants under that stress. It misses instabilities at other wavevectors, and any that has healed by that strain. Wavevectors are in the conventional cell's reciprocal vectors. There is no spin–orbit coupling, zero-point motion or temperature.", "known_errors": "On the cases calculated so far, the main method missed its check against published measurements, most of them taken from abstracts or at second hand: a crystal's lowest limit in shear differed from the stress at an indenter's first pop-in by 38% (1.9 GPa) at the median of 22 crystals, and was the higher in 12, and the order was right in 83% of the pairs whose measurements differ by over 30%. In a sample of cases, a finer k-mesh with less smearing moved most peaks by under 1%, but several metals' by up to 7%. Where a curve pauses, the mesh can also decide whether that pause counts as the first peak, and so change the value severalfold. Single points in a second code, our DFT code, on the same structures gave most peak stresses within 2%, and all over 1 GPa within 6%. A metal's first slope is less certain than its peak. ", "doubts": ["Some of these results are doubtful; see the notes after them."], "peak_stress_GPa": {"r2SCAN": 8.89, "PBEsol": 8.78, "RPBE": 7.43}, "agreement": "The methods span 1.46 GPa, or 17% of their mean size.", "strain_at_the_peak_percent": {"r2SCAN": 26.6, "PBEsol": 26.2, "RPBE": 25.8}, "how_the_path_ends": {"r2SCAN, PBEsol and RPBE": "The stress passes through a smooth peak."}, "earlier_instability": "In r²SCAN the path becomes unstable at about 17.4% strain and 7.57 GPa, which is 85% of its highest stress, by a soft phonon at q = (0.5, 0.5, 0.5). Beyond that the crystal would leave this path. It may fail there, or turn into a less symmetric form that carries more, which wasn't followed.", "peak_stress_over_modulus_under_this_load_r2SCAN": 0.102, "unstrained_crystal": {"space_group": "Pnma (62)", "conventional_cell_to_which_the_indices_refer": {"r2SCAN": {"a_ang": 5.58, "b_ang": 3.454, "c_ang": 6.128}, "PBEsol": {"a_ang": 5.557, "b_ang": 3.442, "c_ang": 6.084}, "RPBE": {"a_ang": 5.668, "b_ang": 3.467, "c_ang": 6.236}}, "modulus_under_this_load_from_the_elastic_constants_r2SCAN_GPa": 87, "the_same_from_a_parabola_through_the_path's_first_three_points_r2SCAN_GPa": 87, "structure_r2SCAN": {"cell_ang": [[0.0, -5.58, 0.0], [3.454, 0.0, 0.0], [0.0, 0.0, 6.128]], "atoms_ang": ["Pd 0.864 -0.016 1.172", "Pd 2.591 -2.774 4.236", "Pd 2.591 -5.564 4.956", "Pd 0.864 -2.806 1.892", "Si 0.864 -0.982 3.508", "Si 2.591 -1.808 0.444", "Si 2.591 -4.598 2.620", "Si 0.864 -3.772 5.684"]}}, "path_r2SCAN": {"columns": ["strain_percent", "stress_GPa", "energy_meV_per_atom", "volume_change_percent", "strain_along_z_percent", "the_Pd–Pd_bond_that_stretches_most_ang"], "rows": ["0.0 | 0.0 | 0.0 | 0.0 | 0.0 | 2.911", "1.4 | 1.2 | 0.8 | 0.0 | 0.0 | 2.926", "3.5 | 2.98 | 4.8 | 0.1 | 0.1 | 2.951", "7.0 | 5.62 | 18.9 | 0.2 | 0.6 | 3.005", "10.5 | 7.16 | 40.2 | 0.4 | 2.1 | 3.109", "11.4 | 7.09 | 46.4 | 0.5 | 2.9 | 3.162", "12.2 | 7.05 | 52.4 | 0.6 | 3.6 | 3.21", "14.0 | 7.21 | 63.7 | 0.7 | 4.4 | 3.289", "17.5 | 7.59 | 87.7 | 0.8 | 6.0 | 3.439", "21.0 | 8.08 | 112.3 | 0.8 | 7.4 | 3.53", "24.5 | 8.76 | 137.9 | 0.9 | 8.5 | 3.551", "26.6 | 8.89 | 154.3 | 1.0 | 9.5 | 3.556", "28.0 | 8.87 | 164.5 | 1.2 | 10.1 | 3.565", "29.8 | 8.54 | 178.3 | 1.3 | 11.3 | 3.575", "31.5 | 7.31 | 193.7 | 1.4 | 14.0 | 3.579"]}, "tests_of_stability_r2SCAN": {"columns": ["strain_percent", "lowest_phonon", "stiffness_of_the_softest_long_wave_GPa"], "rows": ["14.0 | 1.21 THz at q = (0.5, 0.5, 0.5) | 9.0", "17.5 | 0.24i THz at q = (0.5, 0.5, 0.5) | 6.1", "21.0 | 1.14i THz at q = (0.5, 0.5, 0.5) | 18.0", "24.5 | 1.70i THz at q = (0.5, 0.5, 0.5) | 13.2"]}, "path_PBEsol_strain_percent_and_stress_GPa": "0.0 0.0; 1.4 1.21; 3.5 3.0; 7.0 5.69; 10.5 7.19; 12.2 7.08; 14.0 7.13; 17.5 7.18; 19.2 7.28; 21.0 7.63; 24.5 8.51; 26.2 8.78; 28.0 8.71; 31.5 7.03", "path_RPBE_strain_percent_and_stress_GPa": "0.0 0.0; 1.4 1.04; 3.5 2.55; 7.0 4.73; 10.5 5.86; 14.0 6.21; 17.5 6.58; 21.0 6.88; 24.5 7.33; 25.8 7.43; 28.0 7.25; 31.5 0.55", "at_the_highest_stress_r2SCAN": {"space_group": "P2_1/c (14)", "stresses_xx_yy_zz_yz_xz_xy_GPa_tension_positive": [0.0, -0.01, 0.0, 0.0, 8.89, 0.0], "bonds_in_the_cell_with_their_lengths_unstrained_and_here_ang": ["2 Pd–Pd: 2.91 to 3.56", "2 Si–Si: 2.76 to 3.18", "4 Pd–Si: 2.53 to 2.73", "4 Pd–Si: 2.47 to 2.66", "4 Pd–Si: 2.44 to 2.46", "4 Pd–Si: 2.47 to 2.46", "4 Pd–Si: 2.59 to 2.55", "2 Pd–Pd: 2.91 to 2.82", "4 Pd–Pd: 2.88 to 2.78", "4 Pd–Si: 2.59 to 2.49", "2 Si–Si: 2.76 to 2.45"], "structure": {"cell_ang": [[0.0, -5.378, 0.0], [3.308, 0.0, 0.0], [1.633, 0.0, 6.709]], "atoms_ang": ["Pd 1.181 0.006 1.329", "Pd 3.652 -2.695 4.683", "Pd 3.760 -5.384 5.380", "Pd 1.289 -2.683 2.025", "Si 1.953 -1.045 3.733", "Si 2.790 -1.644 0.379", "Si 2.988 -4.333 2.976", "Si 2.151 -3.734 6.330"]}}, "notes_on_the_results": {"doubts": ["In r²SCAN the structure changes abruptly, or the stress dips, just past 10.5% strain and 7.16 GPa, so its highest stress may be another form's.", "In PBEsol the structure changes abruptly, or the stress dips, just past 10.5% strain and 7.19 GPa, so its highest stress may be another form's."]}, "run_times": ["r²SCAN relaxation of the crystal, in VASP (8 atoms): 1,084 s on 32 vCPUs (AMD EPYC).", "r²SCAN relaxations along the path, in VASP, 4 runs (8 atoms): 1,264 to 1,605 s each on 32 vCPUs (AMD EPYC, Intel Xeon).", "r²SCAN single point at the peak, and a trial of moments, in VASP (8 atoms): 680 s on 32 vCPUs (AMD EPYC).", "r²SCAN phonons and stiffness of the unstrained crystal, in VASP (32 atoms): 8,674 s on 32 vCPUs (AMD EPYC).", "r²SCAN phonons and stiffness of the strained crystal, in VASP, 4 runs (16 atoms): 4,349 to 6,385 s each on 32 vCPUs (AMD EPYC).", "PBEsol relaxation of the crystal, in VASP (8 atoms): 204 s on 32 vCPUs (AMD EPYC).", "PBEsol relaxations along the path, in VASP, 3 runs (8 atoms): 275 to 1,364 s each on 32 vCPUs (AMD EPYC).", "RPBE relaxation of the crystal, in VASP (8 atoms): 256 s on 32 vCPUs (AMD EPYC).", "RPBE relaxations along the path, in VASP, 3 runs (8 atoms): 259 to 2,389 s each on 32 vCPUs (AMD EPYC)."]}